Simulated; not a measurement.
{"series": "Pairs of Ta on a site of Hf with a defect on a site of Hf in polar Hf0.5Zr0.5O2 with its cations ordered, at the charge -2", "what_changes": "the partner", "about": "These values are gathered from the members' own records, and the series may have further members that aren't given here. A pair of members is compared in the methods that have both. The methods disagree on it if two put it in opposite orders, each by more than any stated margin, and it's otherwise too close to tell if one is within that margin. Signs are counted likewise. A percentage is null where the mean size is within the margin. Agreement between methods doesn't show that they're right.", "quantities": [{"quantity": "the relaxation volume with the Fermi level tied to the valence band's edge, in Å³", "methods_and_checks": ["Plane-wave PAW DFT, from supercells' stresses, with each method on its own lattice. Against measurements, and as a share of their mean size, HSE06 missed the volumes of 12 dopants in Si, Ge, GaAs and diamond by 20% on average, the pressure shifts of 16 levels in Si, Ge, GaAs and InP by 19%, and the traceless dipoles of 6 defects in Si and diamond by 26%, with every clear sign right. Most of those levels' shifts are largely the band's own. No other host was checked, and so no oxide or nitride."], "members": [{"member": "Ga on a site of Hf", "HSE06": 4.9, "DD-r²SCAN": 4.1, "r²SCAN": 4.4}, {"member": "La on a site of Hf", "HSE06": 13.8, "DD-r²SCAN": 14.1, "r²SCAN": 14.2}, {"member": "Mg on a site of Hf", "HSE06": 0.9, "DD-r²SCAN": 1.2, "r²SCAN": 0.9}, {"member": "Sr on a site of Hf", "HSE06": 13.3, "DD-r²SCAN": 13.6, "r²SCAN": 13.6}], "agreement": {"margin": 0.7, "all methods": {"on_each_member's_sign": {"agree": 4, "disagree": 0}, "on_each_pair's_order": {"agree": 5, "disagree": 0, "too_close_to_tell": 1}}, "DD-r²SCAN against HSE06": {"on_each_member's_sign": {"agree": 4, "disagree": 0}, "on_each_pair's_order": {"agree": 5, "disagree": 0, "too_close_to_tell": 1}, "mean_difference": 0.025, "mean_absolute_difference_as_percent_of_the_mean_size": 5.2, "mean_absolute_difference_in_changes_between_members_as_percent_of_their_mean_size": 7.0}, "r²SCAN against HSE06": {"on_each_member's_sign": {"agree": 4, "disagree": 0}, "on_each_pair's_order": {"agree": 5, "disagree": 0, "too_close_to_tell": 1}, "mean_difference": 0.05, "mean_absolute_difference_as_percent_of_the_mean_size": 3.6, "mean_absolute_difference_in_changes_between_members_as_percent_of_their_mean_size": 6.4}}}]}